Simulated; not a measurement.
{"material": "Li5Ni3N3", "structure_type": "space group P-62m", "space_group": "P-62m (189)", "method": "Plane-wave PAW DFT, on a perfect, fully ordered crystal. r²SCAN, PBEsol and RPBE each relaxed it at 0 K within its space group, and searched its primitive cell for a lower electronic or magnetic state. Each keeps its own lattice. The main method is r²SCAN, whose lattice and moments any further method takes, with no such search. Spin–orbit coupling is left out unless it's named. The values are thermal means at 295 K over the interpolated bands' Fermi surface, of both spins. ρλ is the resistivity times the mean free path if every state has the same path, and at equal specularity and reflection a lower one usually means that walls and grain boundaries cost less. Its mean is that of the mean conductivity. The ballistic conductance is per area of the named plane. Sheets are counted in the double-zone scheme where the space group sticks bands together. A separate HSE06 run did search for a lower state, and the doubts give its result. These values have no lab check of their own.", "conventional_cell_by_method": {"r²SCAN": {"a_A": 6.475, "c_A": 3.4421}, "PBEsol": {"a_A": 6.4488, "c_A": 3.4331}, "RPBE": {"a_A": 6.6441, "c_A": 3.4885}}, "primitive_cell_in_r²SCAN": {"vectors_A": [[6.475, 0.0, 0.0], [-3.2375, 5.6076, 0.0], [0.0, 0.0, 3.4421]], "fractional_sites": [["Li", 0.3333, 0.6667, 0.0], ["Li", 0.6667, 0.3333, 0.0], ["Li", 0.2634, 0.0, 0.0], ["Li", 0.0, 0.2634, 0.0], ["Li", 0.7366, 0.7366, 0.0], ["Ni", 0.6329, 0.0, 0.5], ["Ni", 0.0, 0.6329, 0.5], ["Ni", 0.3671, 0.3671, 0.5], ["N", 0.634, 0.0, 0.0], ["N", 0.0, 0.634, 0.0], ["N", 0.366, 0.366, 0.0]]}, "doubts": ["Some of these results are doubtful; see the notes after them."], "by_method": {"r²SCAN": {"rho_lambda_1e-16_ohm_m2": {"along a": 208.0, "along c": 3.97, "mean": 11.5}, "ballistic_conductance_1e15_S_m2": {"(0001)": 1.28, "(10-10)": 0.117, "(11-20)": 0.122, "(10-11)": 1.09, "mean over all planes": 0.654}, "area_of_both_spins_per_A2": 26.7, "mean_speed_1e5_m_s": 6.13, "states_per_eV_and_atom": 0.304}, "PBEsol": {"rho_lambda_1e-16_ohm_m2": {"along a": 183.0, "along c": 3.95, "mean": 11.4}, "ballistic_conductance_1e15_S_m2": {"(0001)": 1.29, "(10-10)": 0.121, "(11-20)": 0.127, "(10-11)": 1.1, "mean over all planes": 0.66}, "area_of_both_spins_per_A2": 26.9, "mean_speed_1e5_m_s": 5.86, "states_per_eV_and_atom": 0.318}, "RPBE": {"rho_lambda_1e-16_ohm_m2": {"along a": 219.0, "along c": 4.19, "mean": 12.1}, "ballistic_conductance_1e15_S_m2": {"(0001)": 1.22, "(10-10)": 0.113, "(11-20)": 0.117, "(10-11)": 1.04, "mean over all planes": 0.62}, "area_of_both_spins_per_A2": 25.3, "mean_speed_1e5_m_s": 5.66, "states_per_eV_and_atom": 0.333}, "r²SCAN with spin–orbit coupling": {"rho_lambda_1e-16_ohm_m2": {"along a": 224.0, "along c": 3.97, "mean": 11.5}, "ballistic_conductance_1e15_S_m2": {"(0001)": 1.28, "(10-10)": 0.109, "(11-20)": 0.113, "(10-11)": 1.09, "mean over all planes": 0.652}, "area_of_both_spins_per_A2": 26.6, "mean_speed_1e5_m_s": 6.1, "states_per_eV_and_atom": 0.304}, "LAK": {"rho_lambda_1e-16_ohm_m2": {"along a": 235.0, "along c": 3.97, "mean": 11.5}, "ballistic_conductance_1e15_S_m2": {"(0001)": 1.28, "(10-10)": 0.111, "(11-20)": 0.116, "(10-11)": 1.09, "mean over all planes": 0.651}, "area_of_both_spins_per_A2": 26.5, "mean_speed_1e5_m_s": 6.16, "states_per_eV_and_atom": 0.301}, "TASK": {"rho_lambda_1e-16_ohm_m2": {"along a": 249.0, "along c": 3.96, "mean": 11.5}, "ballistic_conductance_1e15_S_m2": {"(0001)": 1.28, "(10-10)": 0.109, "(11-20)": 0.113, "(10-11)": 1.09, "mean over all planes": 0.652}, "area_of_both_spins_per_A2": 26.6, "mean_speed_1e5_m_s": 6.61, "states_per_eV_and_atom": 0.28}, "HSE06": {"rho_lambda_1e-16_ohm_m2": {"along a": 217.0, "along c": 3.97, "mean": 11.5}, "ballistic_conductance_1e15_S_m2": {"(0001)": 1.28, "(10-10)": 0.12, "(11-20)": 0.125, "(10-11)": 1.09, "mean over all planes": 0.652}, "area_of_both_spins_per_A2": 26.6, "mean_speed_1e5_m_s": 7.84, "states_per_eV_and_atom": 0.236}}, "mean_rho_lambda": {"range_across_methods_as_percent_of_their_mean": 6.3, "over_copper's_in_the_same_functional": {"r²SCAN": 1.74, "PBEsol": 1.74, "RPBE": 1.75, "r²SCAN with spin–orbit coupling": 1.75, "LAK": 1.75, "TASK": 1.75, "HSE06": 1.75}}, "sheets_in_r²SCAN_at_0_K_with_at_least_1_percent_of_the_area": [{"copies": 2, "form": "open", "percent_of_the_area": 18.0, "mean_speed_1e5_m_s": 6.64}, {"copies": 2, "form": "open", "percent_of_the_area": 17.0, "mean_speed_1e5_m_s": 5.82}, {"copies": 2, "form": "open", "percent_of_the_area": 17.0, "mean_speed_1e5_m_s": 5.81}, {"copies": 2, "form": "open", "percent_of_the_area": 16.0, "mean_speed_1e5_m_s": 5.93}, {"copies": 2, "form": "open", "percent_of_the_area": 16.0, "mean_speed_1e5_m_s": 6.09}, {"copies": 2, "form": "open", "percent_of_the_area": 16.0, "mean_speed_1e5_m_s": 6.4}], "percent_of_the_projected_states_within_0.1_eV_of_the_Fermi_level_in_r²SCAN": {"Li s": 4, "Li p": 2, "Ni s": 1, "Ni p": 3, "Ni d": 58, "N p": 32}, "notes_on_the_results": {"doubts": ["In HSE06 the program warned of a possible lower state, with a gap or unpaired spins, though true metals can get that warning too. A search of the primitive cell found one 75 meV an atom lower, with moments of up to 1.12 µB and a lower symmetry than the crystal's. All other HSE06 values here are of the higher state. In HSE06 the lower one's mean ρλ is 33.9e-16 Ω m², or 2.95 times the higher one's. Hybrids tend to overstate metals' magnetism, and no finer mesh was tried, so the real crystal may have no such state."]}, "run_times": ["r²SCAN relaxation of the crystal, with a search for lower electronic states, in the DFT code (11 atoms): 354 s on 32 vCPUs (Intel Xeon).", "PBEsol relaxation of the crystal, with a search for lower electronic states, in the DFT code (11 atoms): 79 s on 32 vCPUs (Intel Xeon).", "RPBE relaxation of the crystal, with a search for lower electronic states, in the DFT code (11 atoms): 185 s on 32 vCPUs (Intel Xeon).", "r²SCAN Fermi surface, in the DFT code (11 atoms): 39 s on 16 vCPUs (Intel Xeon 6975P-C).", "PBEsol Fermi surface, in the DFT code (11 atoms): 22 s on 16 vCPUs (AMD EPYC 9755).", "RPBE Fermi surface, in the DFT code (11 atoms): 22 s on 16 vCPUs (Intel Xeon 6975P-C).", "r²SCAN with spin–orbit coupling Fermi surface, in the DFT code (11 atoms): 118 s on 16 vCPUs (AMD EPYC 9755).", "LAK Fermi surface, in the DFT code (11 atoms): 22 s on 16 vCPUs (Intel Xeon 6975P-C).", "TASK Fermi surface, in the DFT code (11 atoms): 27 s on 16 vCPUs (AMD EPYC 9755).", "HSE06 Fermi surface, in the DFT code (11 atoms): 202 s on 16 vCPUs (AMD EPYC 9755).", "HSE06 Fermi surface after a search for lower electronic states, in the DFT code (11 atoms): 4,243 s on 16 vCPUs (Intel Xeon 6975P-C)."]}